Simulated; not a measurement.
{"formula": "Gd2Sc2Ge2O", "space_group": "I4/mmm", "property": "magnetic ground state among collinear orders", "method": {"name": "r²SCAN", "program": "dft", "known_error": "On compounds whose moments are Gd's in our tests, it told rightly whether a magnet has a net moment or is an antiferromagnet in 74 of 88, and gave a net moment to 14 of the 68 antiferromagnets. Its competing phases and elements may have used any of our builds. Put on one zero, their energies agreed within 0.13 meV per atom in nine of ten, but about one magnetic run in fifty ended in another state."}, "notes": ["The moments are spins alone, and a site's is that within a sphere whose radius is about 0.4 of its atom's shortest bond.", "The polarisation is averaged over about 0.1 eV.", "r²SCAN can choose the wrong magnetic order in a metal."], "caution": "Some of these results are doubtful; see the notes after them.", "values": {"magnetic_order": "ferromagnetic", "kind_of_order_is_decided_in_this_method": true, "net_moment_μB_per_formula_unit": 15.73, "magnetisation_T": 1.3, "site_moments_μB": {"Gd": 7.2, "Sc": 0.1, "Ge": -0.1}, "spin_polarisation_at_fermi_level_percent": 44, "list_of_orders": [{"order": "parallel spins", "energy_meV_per_magnetic_atom": 0}, {"order": "spins opposed in none of the Gd–Gd pairs at 3.81 Å, none at 4.23 Å and all at 5.51 Å", "energy_meV_per_magnetic_atom": 45}, {"order": "spins opposed in 1/4 of the Gd–Gd pairs at 3.81 Å, 1/4 at 4.23 Å and half at 5.51 Å", "energy_meV_per_magnetic_atom": 75}, {"order": "spins opposed in half of the Gd–Gd pairs at 3.81 Å, half at 4.23 Å and all at 5.51 Å", "energy_meV_per_magnetic_atom": 105}]}, "structure": {"cell": {"a": 4.235, "c": 15.725}, "sites": [["Gd", "4e", 0, 0, 0.1753], ["Sc", "4c", 0, 0.5, 0], ["Ge", "4e", 0, 0, 0.3727], ["O", "2a", 0, 0, 0]], "relaxed_in": "r²SCAN", "starting_structure": "a guess, made by putting other elements into another crystal's structure, and relaxing or resizing it with learned potentials"}, "ground_state": {"method": "r²SCAN", "program": "dft", "energy_above_hull_meV_per_atom": 0}, "notes_on_the_results": {"notes": ["By their coarse meshes of k-points, the list's energies can be several meV off.", "The pairs that O bridges at over 140° are Gd–O–Gd at 5.51 Å (180°).", "This is the lowest state found from nine collinear starts. The list's distances and energies, per Gd, are from rougher runs with fewer k-points, on the structure relaxed from parallel spins. With the two compared states relaxed and with the full k-points, the best other state lies 43 meV per Gd higher. The list leaves out further states, from +115 up."]}}